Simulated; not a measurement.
{"formula": "Sr5Cr2N7", "space_group": "P-1", "property": "Bader charges", "method": {"name": "r²SCAN, with Bader's analysis of the density", "program": "our DFT code", "known_error": "In our tests on over 100 crystals, our DFT code's and VASP's mean charges of an element differed by 0.01 e in the median, and by about 0.3 e at most, in perchlorates, where our DFT code's match a calculation with all the electrons."}, "notes": ["Sites are numbered by element in the order of the structure's list, and are given only where an element's atoms differ by 0.05 e or more.", "A Bader charge is not an oxidation state: in a salt it's usually smaller, and in an alloy it also counts how the atoms share the space.", "Our own script averages the atoms' charges, and gives any maximum of the density on a bond between two like atoms of a non-metal or metalloid to those atoms.", "The remaining notes are on the crystal's structure and ground state.", "The gap in r²SCAN is typically 20 to 30% too narrow, by our tests."], "values": {"mean_charges_e": {"Sr": 1.49, "Cr": 1.66, "N": -1.54}, "charges_of_unlike_sites_e": {"Cr1": 1.58, "Cr2": 1.74, "N1": -1.5, "N2": -1.55, "N3": -1.53, "N4": -1.56, "N5": -1.54, "N6": -1.56, "N7": -1.54}, "mean_basin_volumes_Å3": {"Sr": 17.7, "Cr": 8.0, "N": 17.5}}, "structure": {"cell": {"a": 6.292, "b": 8.905, "c": 9.024, "alpha": 65.31, "beta": 82.45, "gamma": 90.24}, "sites": [["Sr", "2i", 0.0954, 0.2131, 0.4173], ["Sr", "2i", 0.2118, 0.413, 0.6521], ["Sr", "2i", 0.228, 0.0112, 0.078], ["Sr", "2i", 0.3552, 0.5866, 0.165], ["Sr", "2i", 0.3864, 0.8415, 0.7327], ["Cr", "2i", 0.0731, 0.3656, 0.0237], ["Cr", "2i", 0.3812, 0.7847, 0.406], ["N", "2i", 0.0591, 0.558, 0.8302], ["N", "2i", 0.0797, 0.7924, 0.9798], ["N", "2i", 0.161, 0.673, 0.3948], ["N", "2i", 0.273, 0.9474, 0.4441], ["N", "2i", 0.3236, 0.3101, 0.0724], ["N", "2i", 0.4491, 0.1435, 0.782], ["N", "2i", 0.4793, 0.3375, 0.4348]], "relaxed_in": "r²SCAN", "starting_structure": "a guess, made by putting other elements into another crystal's structure, and relaxing or resizing it with learned potentials"}, "ground_state": {"method": "r²SCAN", "program": "our DFT code", "energy_above_hull_meV_per_atom": 0, "magnetic_order": "none"}, "run_times": {"this_property": ["Our DFT code, r²SCAN single point with Bader charges (28 atoms, 96 k-points): 28 s on 16 vCPUs (AMD EPYC)."]}}